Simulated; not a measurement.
{"series": "Pairs of Sn on a site of Ga with a defect on a site of Ga in zinc-blende GaAs, at the charge -1", "what_changes": "the partner", "about": "These values are gathered from the members' own records, and the series may have further members that aren't given here. A pair of members is compared in the methods that have both. The methods disagree on it if two put it in opposite orders, each by more than any stated margin, and it's otherwise too close to tell if one is within that margin. Signs are counted likewise. A percentage is null where the mean size is within the margin. Agreement between methods doesn't show that they're right.", "quantities": [{"quantity": "the relaxation volume with the Fermi level tied to the valence band's edge, in Å³", "methods_and_checks": ["Plane-wave PAW DFT, from supercells' stresses, with each method on its own lattice. Against measurements, and as a share of their mean size, HSE06 missed the volumes of 12 dopants in Si, Ge, GaAs and diamond by 20% on average, the pressure shifts of 16 levels in Si, Ge, GaAs and InP by 19%, and the traceless dipoles of 6 defects in Si and diamond by 26%, with every clear sign right. Most of those levels' shifts are largely the band's own. No other host was checked, and so no oxide or nitride."], "members": [{"member": "Cu on a site of Ga", "HSE06": 6.2, "DD-r²SCAN": 6.1, "r²SCAN": 6.0}, {"member": "a vacancy of Ga", "HSE06": -4.5, "DD-r²SCAN": -3.5, "r²SCAN": -4.7}], "agreement": {"margin": 0.7, "all methods": {"on_each_member's_sign": {"agree": 2, "disagree": 0}, "on_each_pair's_order": {"agree": 1, "disagree": 0}}, "DD-r²SCAN against HSE06": {"on_each_member's_sign": {"agree": 2, "disagree": 0}, "on_each_pair's_order": {"agree": 1, "disagree": 0}, "mean_difference": 0.45, "mean_absolute_difference_as_percent_of_the_mean_size": 10.3, "mean_absolute_difference_in_changes_between_members_as_percent_of_their_mean_size": 10.3}, "r²SCAN against HSE06": {"on_each_member's_sign": {"agree": 2, "disagree": 0}, "on_each_pair's_order": {"agree": 1, "disagree": 0}, "mean_difference": -0.2, "mean_absolute_difference_as_percent_of_the_mean_size": 3.7, "mean_absolute_difference_in_changes_between_members_as_percent_of_their_mean_size": 0.0}}}]}